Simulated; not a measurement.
{"material": "Pm-3m ZrIr₃(100) on P4₂/mnm MgF₂(110)", "family": "metals on semiconductors and insulators", "design": {"substrate": "MgF2", "film": "ZrIr3", "fit": 1}, "method": "One abrupt interface between two stoichiometric slabs in vacuum, at 0 K, with the film strained to the substrate. Indices are on the axes of each space group's standard setting. Each crystal was relaxed beforehand in r²SCAN+rVV10 in VASP. The learned potential PET-MAD ranked its faces and endings, and with D3 chose the arrangement, and but for magnetic metals and some other magnets set the film's thinning and inner displacements and each slab's far face, which DFT holds as they are. r²SCAN+rVV10 in our DFT code (PAW, 480 eV, dipole correction) relaxed up to 6 Å on each side of the interface, and the same atoms of each slab alone, for up to three pairs of endings. The values are those of the pair with the highest work of separation less the cost of its two cuts, which is the potential's less what the bare slabs gain in DFT. Band edges are those of the unstrained bulk crystals in HSE06, plus any spin–orbit shift from r²SCAN in VASP, lined up by the atoms' potentials in each slab's middle, and followed to the interface along any field there.", "check_against_measurements": {"summary": "The barriers were compared with published measurements on 249 pairs, whatever face was measured and with a pair's two barriers related by its measured gap, and were 0.45 eV off for electrons and 0.53 for holes (root mean square), with the largest misses on wide gaps. Their differences between two substrates under one metal beat predicting none, though for electrons only narrowly without the gaps of over 5 eV, but those between two metals on one substrate didn't: they were 0.44 eV off against 0.38, though 70% of those measured at 0.2 eV or more had the right sign. The works were compared with those of 62 pairs, mostly from liquid drops on ceramics or glass and then raised by 28% (the median by which the solid metals' calculated surface energies exceed their liquids' measured surface tensions), and were 0.76 J/m² too high on average, most of all on nitrides, SiC and diamond, and their differences were worse than predicting none (1.04 against 0.54 J/m²). The dipole is unchecked. Where two metals' barriers were calculated to differ by 0.65 eV or more, the measured difference was typically a third of that, so a ranking of metals is the calculation's, and may not hold in real contacts. The 25 electron barriers that were calculated at 0.6 eV or less, with 1.5 eV or more for holes, were 0.5 eV too low on average. About a fifth of the library was added after this comparison: most of its magnets, ordered alloys and semimetals, every crystal of over 24 atoms, and those with Pr, Nd or a noble gas. Eleven electron barriers with those metals, seven of them Cr's, were then 0.77 eV off, or 0.43 without Cr on BN, which was 2.2 eV too low. Three more were stopped unfinished.", "properties": {"electron barrier": {"bar": "missed, with an error in a change of substrate of 0.63 eV, against a bar of 0.40 and 1.31 for predicting no change", "least_change_taken_as_resolved": "0.65 eV"}, "hole barrier": {"bar": "missed, with an error in a change of substrate of 0.80 eV, against a bar of 0.40 and 1.71 for predicting no change", "least_change_taken_as_resolved": "0.8 eV"}}, "failed": {"a barrier's change between two metals on one substrate": "an error of 0.44 eV, against a bar of 0.40 and 0.38 for predicting no change", "work of separation": "an error in a change of 1.04 J/m², against a bar of 0.45 and 0.54 for predicting no change"}}, "known_limit": "Against measurements of liquid metals on crystals with a gap, this method's works of separation did worse than predicting no change. They are those of ideal, clean faces, and can be many times the measured ones, above all on diamond, SiC and nitrides.", "warnings": ["Nothing tests how far the two crystals would react in time, or whether this interface could be grown. Other faces, endings or oxygen contents can give very different values."], "substrate": {"formula": "MgF2", "space_group": "P4_2/mnm", "lattice_lengths_A": [4.586, 4.586, 3.027], "face": "(110)", "cells_in_the_ending": 1, "outer_planes_before_relaxing": "F, Mg₂F₂ at 1.3 Å, F at 2.6 Å", "on_the_relaxed_bare_face": "each element's outermost atom lies at a depth of 0.0 Å for F and 1.1 Å for Mg", "hse06_gap_eV": 9.63, "r2scan_rvv10_gap_without_spin_orbit_coupling_eV": 8.14, "spin_orbit_coupling_included": false, "bare_ionisation_energy_eV": 11.38, "bare_electron_affinity_eV": 1.75}, "film": {"formula": "ZrIr3", "space_group": "Pm-3m", "lattice_lengths_A": [3.943, 3.943, 3.943], "face": "(100)", "cells_in_the_ending": 1, "outer_planes_before_relaxing": "ZrIr, Ir₂ at 2.0 Å", "on_the_relaxed_bare_face": "each element's outermost atom lies at a depth of 0.0 Å for Zr and 0.1 Å for Ir", "note": "The lattice lengths are the unstrained crystal's, and the bare levels the strained film's.", "bare_work_function_eV": 4.74}, "fit": "5 cells of ZrIr₃(100) on 4 of MgF₂(110), with [02-1] along [1-12], in 78.5 Å² and 204 atoms; the film is strained by +4.0% and −2.9% in the plane and −0.1% along its normal", "values": {"electron_barrier_eV": 2.84, "hole_barrier_eV": 6.79, "work_of_separation_J_per_m2": 0.91, "shortest_distance_across_A": 2.15, "interface_dipole_eV": 0.15}, "standard_errors": {}, "definitions": {"electron_barrier_eV": "The substrate's conduction edge less the Fermi level.", "hole_barrier_eV": "The Fermi level less the substrate's valence edge.", "work_of_separation_J_per_m2": "The energy to part the interface into two relaxed slabs, with the film still strained.", "shortest_distance_across_A": "The shortest distance between an atom of the substrate and one of the film.", "interface_dipole_eV": "How far joining raises the film's levels against the substrate's, from where a common vacuum level puts them."}, "search": ["the learned potential PET-MAD, with D3's dispersion, relaxed 32 placings of 2 pairs of endings, and has a work of separation of 1.09 J/m² for this one", "MgF₂ ends, before relaxing and in one cell of its face, in F, Mg₂F₂ at 1.3 Å, F at 2.6 Å", "ZrIr₃ ends, before relaxing and in one cell of its face, in ZrIr, Ir₂ at 2.0 Å"], "other_endings": ["in the same DFT with ZrIr₃ ending in Ir₂, ZrIr at 2.0 Å, which ranks 0.22 J/m² behind: electron barrier 3.11 eV, hole barrier 6.52 eV, dipole +0.28 eV and work of separation 0.71 J/m², with a bare work function of 5.14 eV for ZrIr₃ and Ir–F nearest across (its joined cell's furthest atom, of Ir, moved 0.20 Å)"], "bonding": "shortest distance across 2.15 Å (Zr–F, the film's atom first); contacts within 1.17 times their covalent radii and 0.7 Å of both atoms' shortest: Zr–F 3.8 per nm² at 2.15–2.35 Å, Ir–F 1.3 per nm² at 2.19 Å, Ir–Mg 1.3 per nm² at 3.27 Å, Zr–Mg 2.5 per nm² at 3.45–3.50 Å", "structure": {"cell_A": [[6.053, 6.486, 0.0], [-6.053, 6.486, 0.0], [0.0, 0.0, 44.8]], "symbols": "F Mg Mg F F F F Mg Mg F F F F Mg Mg F F F F Mg Mg F F F F Mg Mg F F F F Mg Mg F F F F Mg Mg F F F F Mg Mg F F F F Mg Mg F F F F Mg Mg F F F F Mg Mg F F F F Mg Mg F F F F Mg Mg F F F F Mg Mg F F F F Mg Mg F F F F Mg Mg F F F F Mg Mg F F F F Mg Mg F F F F Mg Mg F F F F Mg Mg F F F F Mg Mg F F F F Mg Mg F F F F Mg Mg F F F F Mg Mg F F F Ir Ir Zr Ir Ir Ir Zr Ir Ir Ir Zr Ir Ir Ir Zr Ir Ir Ir Zr Ir Ir Ir Zr Ir Ir Ir Zr Ir Ir Ir Zr Ir Ir Ir Zr Ir Ir Ir Zr Ir Ir Ir Zr Ir Ir Ir Zr Ir Ir Ir Zr Ir Ir Ir Zr Ir Ir Ir Zr Ir", "substrate_atoms": 144, "positions_from_the_learned_potential_A": [[-3.03, 6.49, 7.16], [-3.02, 9.73, 8.57], [-1.52, 6.49, 8.31], [-1.51, 8.5, 8.36], [-1.51, 10.96, 8.35], [-3.03, 6.48, 9.72], [3.03, 3.25, 10.48], [-3.03, 6.49, 11.69], [-1.51, 9.73, 11.77], [4.54, 5.2, 11.73], [-1.51, 7.77, 11.72], [-3.03, 9.73, 13.02], [-3.03, 6.49, 13.71], [-3.03, 9.73, 14.99], [-1.51, 6.49, 14.99], [-1.51, 8.45, 14.99], [-1.51, 11.01, 14.99], [-3.03, 6.49, 16.27], [-3.03, 9.73, 16.95], [-3.03, 6.49, 18.23], [-1.51, 9.73, 18.23], [4.54, 5.21, 18.23], [-1.51, 7.77, 18.23], [-3.03, 9.73, 19.51], [-3.03, 6.49, 20.19], [3.03, 3.25, 21.44], [-1.52, 6.49, 21.48], [-1.52, 8.45, 21.5], [-1.51, 11.02, 21.47], [-3.01, 6.48, 22.79], [3.08, 3.39, 23.43], [-3.04, 6.45, 24.83], [-1.5, 9.74, 24.67], [4.59, 5.28, 25.2], [-1.52, 7.75, 24.78], [-2.96, 9.5, 25.97], [-0.0, 0.01, 7.16], [0.0, 3.24, 8.57], [-4.54, 6.49, 8.31], [1.52, 2.02, 8.36], [1.52, 4.47, 8.35], [-0.0, 12.97, 9.72], [-0.0, 3.25, 10.48], [0.0, 0.0, 11.69], [1.51, 3.24, 11.77], [1.51, 5.2, 11.73], [-4.54, 7.77, 11.72], [0.0, 3.24, 13.02], [0.0, 0.0, 13.71], [0.0, 3.24, 14.99], [-4.54, 6.49, 14.99], [1.51, 1.96, 14.99], [1.51, 4.52, 14.99], [0.0, 0.0, 16.27], [0.0, 3.24, 16.95], [0.0, 0.0, 18.23], [1.51, 3.24, 18.23], [1.51, 5.21, 18.23], [-4.54, 7.77, 18.23], [0.0, 3.24, 19.51], [0.0, 0.0, 20.19], [0.0, 3.24, 21.44], [-4.54, 6.48, 21.5], [1.52, 1.96, 21.52], [1.52, 4.53, 21.48], [6.01, 6.46, 22.83], [0.01, 3.27, 23.39], [0.08, 0.1, 24.84], [1.55, 3.26, 24.64], [1.53, 5.21, 24.8], [-4.47, 7.8, 24.57], [0.0, 3.18, 25.82], [-0.0, 6.49, 7.16], [0.0, 9.73, 8.57], [1.51, 6.49, 8.31], [1.52, 8.5, 8.36], [1.52, 10.96, 8.35], [-0.0, 6.48, 9.72], [-0.0, 9.73, 10.48], [0.0, 6.49, 11.69], [1.51, 9.73, 11.77], [-4.54, 5.2, 11.73], [1.51, 7.77, 11.72], [-0.0, 9.73, 13.02], [0.0, 6.49, 13.71], [-0.0, 9.73, 14.99], [1.51, 6.49, 14.99], [1.51, 8.45, 14.99], [1.51, 11.01, 14.99], [0.0, 6.49, 16.27], [-0.0, 9.73, 16.95], [0.0, 6.49, 18.23], [1.51, 9.73, 18.23], [-4.54, 5.21, 18.23], [1.51, 7.77, 18.23], [-0.0, 9.73, 19.51], [0.0, 6.49, 20.19], [-0.01, 9.73, 21.43], [1.52, 6.48, 21.47], [1.51, 8.44, 21.49], [1.51, 11.0, 21.51], [0.03, 6.51, 22.8], [-0.03, 9.72, 23.39], [-0.07, 6.41, 24.76], [1.49, 9.71, 24.6], [-4.56, 5.2, 24.66], [1.45, 7.72, 25.01], [0.02, 9.76, 25.86], [3.02, 6.49, 7.16], [-3.02, 3.24, 8.57], [4.54, 6.49, 8.31], [-1.51, 2.02, 8.36], [-1.51, 4.47, 8.35], [3.02, 6.48, 9.72], [-3.03, 3.25, 10.48], [3.03, 6.49, 11.69], [-1.51, 3.24, 11.77], [-1.51, 5.2, 11.73], [4.54, 7.77, 11.72], [3.03, 9.73, 13.02], [3.03, 6.49, 13.71], [3.03, 9.73, 14.99], [4.54, 6.49, 14.99], [-1.51, 1.96, 14.99], [-1.51, 4.52, 14.99], [3.03, 6.49, 16.27], [3.03, 9.73, 16.95], [3.03, 6.49, 18.23], [-1.51, 3.24, 18.23], [-1.51, 5.21, 18.23], [4.54, 7.77, 18.23], [3.03, 9.73, 19.51], [3.03, 6.49, 20.19], [3.02, 9.72, 21.43], [4.54, 6.49, 21.48], [-1.51, 1.96, 21.49], [-1.52, 4.52, 21.5], [3.03, 6.47, 22.85], [2.99, 9.61, 23.4], [3.03, 6.51, 24.85], [-1.54, 3.24, 24.61], [-1.55, 5.17, 24.59], [4.54, 7.77, 24.72], [-3.11, 3.45, 25.89], [1.84, 2.41, 37.63], [-0.59, 1.12, 37.64], [0.02, 3.07, 35.77], [-4.82, 6.96, 35.8], [1.83, 2.41, 33.8], [-0.59, 1.12, 33.81], [0.02, 3.06, 31.86], [-4.82, 6.95, 31.83], [1.84, 2.39, 29.84], [-0.58, 1.07, 29.87], [0.01, 3.05, 27.94], [-4.86, 6.9, 27.9], [-0.58, 7.6, 37.63], [-3.01, 6.31, 37.64], [-2.4, 8.25, 35.77], [-1.19, 5.66, 35.8], [-0.59, 7.6, 33.8], [-3.01, 6.3, 33.81], [-2.41, 8.26, 31.87], [-1.2, 5.66, 31.84], [-0.61, 7.64, 29.87], [-3.01, 6.32, 29.84], [-2.45, 8.23, 27.86], [-1.15, 5.73, 27.94], [0.63, 11.49, 37.63], [-1.8, 10.2, 37.64], [4.86, 5.66, 35.77], [0.02, 9.55, 35.8], [0.62, 11.49, 33.8], [-1.8, 10.2, 33.81], [4.87, 5.65, 31.87], [0.02, 9.55, 31.83], [0.64, 11.48, 29.86], [-1.8, 10.18, 29.85], [4.85, 5.63, 27.9], [0.03, 9.53, 28.01], [-1.8, 3.71, 37.63], [1.84, 8.9, 37.64], [-3.61, 4.36, 35.77], [3.65, 8.25, 35.8], [-1.8, 3.71, 33.8], [1.83, 8.9, 33.81], [-3.61, 4.36, 31.86], [3.65, 8.25, 31.84], [-1.8, 3.73, 29.84], [1.84, 8.91, 29.86], [-3.56, 4.41, 27.87], [3.68, 8.16, 28.02], [3.05, 6.3, 37.63], [0.62, 5.01, 37.64], [1.23, 6.96, 35.77], [2.44, 4.36, 35.8], [3.04, 6.31, 33.8], [0.62, 5.01, 33.81], [1.22, 6.97, 31.87], [2.44, 4.36, 31.84], [3.05, 6.29, 29.89], [0.61, 5.03, 29.89], [1.23, 6.98, 27.95], [2.39, 4.43, 28.05]], "relaxed_positions_A": [[-3.03, 6.49, 7.16], [-3.02, 9.73, 8.57], [-1.52, 6.49, 8.31], [-1.51, 8.5, 8.36], [-1.51, 10.96, 8.35], [-3.03, 6.48, 9.72], [3.03, 3.25, 10.48], [-3.03, 6.49, 11.69], [-1.51, 9.73, 11.77], [4.54, 5.2, 11.73], [-1.51, 7.77, 11.72], [-3.03, 9.73, 13.02], [-3.03, 6.49, 13.71], [-3.03, 9.73, 14.99], [-1.51, 6.49, 14.99], [-1.51, 8.45, 14.99], [-1.51, 11.01, 14.99], [-3.03, 6.49, 16.27], [-3.03, 9.73, 16.95], [-3.03, 6.49, 18.23], [-1.51, 9.73, 18.23], [4.54, 5.21, 18.23], [-1.51, 7.77, 18.23], [-3.03, 9.73, 19.51], [-3.03, 6.49, 20.19], [3.03, 3.25, 21.46], [-1.51, 6.48, 21.5], [-1.52, 8.45, 21.47], [-1.51, 11.01, 21.46], [-3.02, 6.48, 22.76], [3.07, 3.34, 23.43], [-3.04, 6.46, 24.76], [-1.5, 9.73, 24.68], [4.56, 5.24, 25.05], [-1.52, 7.74, 24.72], [-2.95, 9.48, 26.0], [-0.0, 0.01, 7.16], [0.0, 3.24, 8.57], [-4.54, 6.49, 8.31], [1.52, 2.02, 8.36], [1.52, 4.47, 8.35], [-0.0, 12.97, 9.72], [-0.0, 3.25, 10.48], [0.0, 0.0, 11.69], [1.51, 3.24, 11.77], [1.51, 5.2, 11.73], [-4.54, 7.77, 11.72], [0.0, 3.24, 13.02], [0.0, 0.0, 13.71], [0.0, 3.24, 14.99], [-4.54, 6.49, 14.99], [1.51, 1.96, 14.99], [1.51, 4.52, 14.99], [0.0, 0.0, 16.27], [0.0, 3.24, 16.95], [0.0, 0.0, 18.23], [1.51, 3.24, 18.23], [1.51, 5.21, 18.23], [-4.54, 7.77, 18.23], [0.0, 3.24, 19.51], [0.0, 0.0, 20.19], [0.0, 3.24, 21.46], [-4.55, 6.48, 21.52], [1.52, 1.96, 21.49], [1.52, 4.52, 21.46], [6.02, 6.46, 22.82], [0.01, 3.26, 23.4], [0.07, 0.08, 24.92], [1.55, 3.24, 24.67], [1.54, 5.2, 24.76], [-4.49, 7.79, 24.57], [-0.0, 3.19, 25.87], [-0.0, 6.49, 7.16], [0.0, 9.73, 8.57], [1.51, 6.49, 8.31], [1.52, 8.5, 8.36], [1.52, 10.96, 8.35], [-0.0, 6.48, 9.72], [-0.0, 9.73, 10.48], [0.0, 6.49, 11.69], [1.51, 9.73, 11.77], [-4.54, 5.2, 11.73], [1.51, 7.77, 11.72], [0.0, 9.73, 13.02], [0.0, 6.49, 13.71], [0.0, 9.73, 14.99], [1.51, 6.49, 14.99], [1.51, 8.45, 14.99], [1.51, 11.01, 14.99], [0.0, 6.49, 16.27], [0.0, 9.73, 16.95], [0.0, 6.49, 18.23], [1.51, 9.73, 18.23], [-4.54, 5.21, 18.23], [1.51, 7.77, 18.23], [0.0, 9.73, 19.51], [0.0, 6.49, 20.19], [-0.0, 9.73, 21.44], [1.52, 6.48, 21.5], [1.51, 8.44, 21.46], [1.51, 11.0, 21.48], [0.02, 6.5, 22.81], [-0.02, 9.71, 23.39], [-0.06, 6.41, 24.84], [1.49, 9.72, 24.63], [-4.55, 5.2, 24.63], [1.48, 7.73, 24.94], [0.01, 9.75, 25.87], [3.02, 6.49, 7.16], [-3.02, 3.24, 8.57], [4.54, 6.49, 8.31], [-1.51, 2.02, 8.36], [-1.51, 4.47, 8.35], [3.02, 6.48, 9.72], [-3.03, 3.25, 10.48], [3.03, 6.49, 11.69], [-1.51, 3.24, 11.77], [-1.51, 5.2, 11.73], [4.54, 7.77, 11.72], [3.03, 9.73, 13.02], [3.03, 6.49, 13.71], [3.03, 9.73, 14.99], [4.54, 6.49, 14.99], [-1.51, 1.96, 14.99], [-1.51, 4.52, 14.99], [3.03, 6.49, 16.27], [3.03, 9.73, 16.95], [3.03, 6.49, 18.23], [-1.51, 3.24, 18.23], [-1.51, 5.21, 18.23], [4.54, 7.77, 18.23], [3.03, 9.73, 19.51], [3.03, 6.49, 20.19], [3.03, 9.72, 21.45], [4.54, 6.49, 21.51], [-1.51, 1.96, 21.47], [-1.52, 4.52, 21.48], [3.03, 6.47, 22.83], [3.0, 9.63, 23.41], [3.03, 6.5, 24.84], [-1.54, 3.24, 24.66], [-1.55, 5.17, 24.6], [4.53, 7.77, 24.72], [-3.1, 3.47, 25.95], [1.84, 2.42, 37.67], [-0.58, 1.13, 37.67], [0.02, 3.08, 35.8], [-4.82, 6.97, 35.83], [1.84, 2.43, 33.83], [-0.58, 1.13, 33.85], [0.02, 3.08, 31.88], [-4.82, 6.97, 31.9], [1.85, 2.41, 29.88], [-0.57, 1.11, 29.92], [0.03, 3.04, 28.01], [-4.85, 6.91, 27.97], [-0.58, 7.61, 37.67], [-3.0, 6.32, 37.67], [-2.4, 8.27, 35.8], [-1.19, 5.67, 35.83], [-0.58, 7.62, 33.83], [-3.0, 6.32, 33.85], [-2.41, 8.27, 31.9], [-1.18, 5.67, 31.9], [-0.61, 7.65, 29.92], [-3.01, 6.33, 29.91], [-2.44, 8.22, 27.92], [-1.14, 5.75, 28.02], [0.63, 11.51, 37.67], [-1.79, 10.21, 37.67], [4.87, 5.67, 35.8], [0.02, 9.56, 35.83], [0.63, 11.51, 33.83], [-1.79, 10.21, 33.85], [4.87, 5.66, 31.9], [0.02, 9.56, 31.91], [0.65, 11.49, 29.91], [-1.79, 10.19, 29.9], [4.88, 5.67, 28.02], [0.04, 9.54, 28.04], [-1.79, 3.72, 37.67], [1.84, 8.91, 37.67], [-3.61, 4.38, 35.8], [3.66, 8.27, 35.83], [-1.79, 3.72, 33.83], [1.84, 8.91, 33.85], [-3.6, 4.37, 31.89], [3.65, 8.26, 31.91], [-1.8, 3.74, 29.86], [1.83, 8.95, 29.91], [-3.58, 4.45, 27.93], [3.66, 8.17, 28.09], [3.05, 6.32, 37.67], [0.63, 5.02, 37.67], [1.23, 6.97, 35.8], [2.44, 4.37, 35.83], [3.05, 6.32, 33.83], [0.63, 5.02, 33.85], [1.23, 6.97, 31.9], [2.45, 4.38, 31.91], [3.06, 6.31, 29.95], [0.62, 5.02, 29.92], [1.23, 6.99, 28.05], [2.4, 4.46, 28.08]], "largest_force_eV_per_A": 0.048}, "run_times": ["structure search with the learned potential PET-MAD and D3 (204 atoms): 297 s on 16 vCPUs (Intel Xeon).", "r²SCAN+rVV10 potentials and edges of a bulk crystal in our DFT code (6 atoms): 3 s on 16 vCPUs (AMD EPYC).", "HSE06 band edges of a bulk crystal in our DFT code (6 atoms): 5 s on 16 vCPUs (Intel Xeon).", "r²SCAN+rVV10 relaxation of a slab in our DFT code, 5 runs (60 to 204 atoms): 29 to 1,096 s each on 16 vCPUs (Intel Xeon).", "r²SCAN+rVV10 single point of a slab in our DFT code, 2 runs (204 atoms): 220 to 336 s each on 60 vCPUs (Intel Xeon).", "r²SCAN+rVV10 single point of a slab in our DFT code, 3 runs (60 to 144 atoms): 38 to 151 s each on 16 vCPUs (Intel Xeon)."]}